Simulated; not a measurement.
{"formula": "Tc2O3Br4", "space_group": "C2/m", "property": "altermagnetism and spin splitting", "method": {"name": "r²SCAN+rVV10", "program": "dft", "known_error": "Its classing of a given order agreed with a second analysis for all 137 antiferromagnets in our tests, so it is as sure as the calculated order and structure."}, "notes": ["These values belong to the calculated collinear order, which may well not be the real one, and another order would have others.", "In the calculated order, spins are opposed in all of the Tc–Tc pairs at 3.65 Å and in none at 3.70 Å. The real crystal's pattern can be another.", "The remaining notes are on the crystal's structure and ground state.", "Without a U, r²SCAN+rVV10 can turn an insulating oxide or halide with moments into a metal.", "r²SCAN+rVV10 can give a metal moments that are too large, or that the real one lacks, and can choose the wrong order."], "structure": {"cell": {"a": 15.984, "b": 3.701, "c": 6.851, "beta": 99.81}, "sites": [["Tc", "4i", 0.0496, 0, 0.2604], ["O", "2a", 0, 0, 0], ["O", "4i", 0.4512, 0, 0.7281], ["Br", "4i", 0.1014, 0, 0.6417], ["Br", "4i", 0.1968, 0, 0.2106]], "relaxed_in": "r²SCAN+rVV10", "starting_structure": "a guess, made by putting other elements into another crystal's structure, and relaxing or resizing it with learned potentials"}, "values": {"is_altermagnet": false, "largest_spin_moment_within_a_sphere_μB": 0.64}, "ground_state": {"method": "r²SCAN+rVV10", "program": "dft", "energy_above_hull_meV_per_atom": 18, "magnetic_order": "antiferromagnetic"}, "notes_on_the_results": {"notes": ["It isn't an altermagnet, since an inversion takes one spin's atoms to the other's, which makes the two spins' bands the same at every k-point. None of the orders that were searched is one.", "The remaining notes are on the crystal's structure and ground state.", "The crystal's relaxation began in space group P-1 with 9 atoms in the primitive cell, and ended within 0.03 Å of the higher symmetry of space group C2/m."]}}